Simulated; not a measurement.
{"formula": "NaSrAsO4", "space_group": "Pnma", "property": "Bader charges", "method": {"name": "r²SCAN, with Bader's analysis of the density", "program": "our DFT code", "known_error": "In our tests on over 100 crystals, our DFT code's and VASP's mean charges of an element differed by 0.01 e in the median, and by about 0.3 e at most, in perchlorates, where our DFT code's match a calculation with all the electrons."}, "notes": ["A Bader charge is not an oxidation state: in a salt it's usually smaller, and in an alloy it also counts how the atoms share the space.", "Our own script averages the atoms' charges, and gives any maximum of the density on a bond between two like atoms of a non-metal or metalloid to those atoms.", "The remaining notes are on the crystal's structure and ground state.", "The gap in r²SCAN is typically 20 to 30% too narrow, by our tests."], "structure": {"cell": {"a": 11.94, "b": 6.987, "c": 5.26}, "sites": [["Na", "4a", 0, 0, 0], ["Sr", "4c", 0.219, 0.25, 0.477], ["As", "4c", 0.4095, 0.25, 0.9191], ["O", "4c", 0.0398, 0.25, 0.7061], ["O", "4c", 0.4073, 0.25, 0.2388], ["O", "8d", 0.1593, 0.5585, 0.2918]], "relaxed_in": "r²SCAN", "starting_structure": "a guess, made by putting other elements into another crystal's structure, and relaxing or resizing it with learned potentials"}, "values": {"mean_charges_e": {"Na": 0.89, "Sr": 1.67, "As": 2.77, "O": -1.33}, "mean_basin_volumes_Å3": {"Na": 8.7, "Sr": 18.0, "As": 8.0, "O": 18.6}}, "ground_state": {"method": "r²SCAN", "program": "our DFT code", "energy_above_hull_meV_per_atom": 0, "magnetic_order": "none"}, "run_times": {"this_property": ["Our DFT code, r²SCAN single point with Bader charges (28 atoms, 108 k-points): 12 s on 16 vCPUs (Intel Xeon)."]}}